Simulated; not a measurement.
{"series": "Ordered monolayers: R = phenyl; bare GaN(10-10); 3.04 molecules per nm²", "what_changes": "the head", "about": "These values are gathered from the members' own records, and the series may have further members that aren't given here. A pair of members is compared in the methods that have both. The methods disagree on it if two put it in opposite orders, each by more than any stated margin, and it's otherwise too close to tell if one is within that margin. Signs are counted likewise. A percentage is null where the mean size is within the margin. Agreement between methods doesn't show that they're right.", "quantities": [{"quantity": "the energy of the equation, per molecule, in eV", "methods_and_checks": ["Plane-wave PAW DFT in VASP 6.6.1, at 0 K with no vibrations. rev-vdW-DF2 relaxed the structures, and r²SCAN+rVV10, optB88-vdW and BEEF-vdW are single points on those. These calculations missed our marks against measured monolayers, as their changes of work function are off by 69 to 87%, mostly too negative, and their energies are unchecked. A second, harder search of 55 random layers found a packing over 0.1 eV lower for 3 of them, by up to 0.3 eV (16%). It moved their changes of work function, which depend strongly on the packing, by about 0.14 eV (12%) on average, and by up to 1.6 eV."], "members": [{"member": "R–COOH → RCOO* + H*", "rev-vdW-DF2": -3.7, "r²SCAN+rVV10": -4.04, "optB88-vdW": -3.96, "BEEF-vdW": -3.44}, {"member": "R–NH₂ → RNH₂*", "note": "Protons moved as it relaxed. In each cell the molecules have given 1 to the face, where by the equation they give none. The values are of the relaxed structure.", "rev-vdW-DF2": -2.63, "r²SCAN+rVV10": -2.92, "optB88-vdW": -2.82, "BEEF-vdW": -2.22}, {"member": "R–OH → RO* + H*", "rev-vdW-DF2": -3.16, "r²SCAN+rVV10": -3.45, "optB88-vdW": -3.37, "BEEF-vdW": -2.77}, {"member": "R–PO(OH)₂ → RPO₃H* + H*", "note": "Protons moved as it relaxed. In each cell the molecules have given 2 to the face, where by the equation they give 1. The values are of the relaxed structure.", "rev-vdW-DF2": -5.39, "r²SCAN+rVV10": -5.84, "optB88-vdW": -5.66, "BEEF-vdW": -5.05}, {"member": "R–SH → RS* + H*", "rev-vdW-DF2": -3.01, "r²SCAN+rVV10": -3.26, "optB88-vdW": -3.2, "BEEF-vdW": -2.7}, {"member": "R–SO₃H → RSO₃* + H*", "rev-vdW-DF2": -3.98, "r²SCAN+rVV10": -4.38, "optB88-vdW": -4.27, "BEEF-vdW": -3.67}], "agreement": {"margin": 0.1, "all methods": {"on_each_member's_sign": {"agree": 6, "disagree": 0}, "on_each_pair's_order": {"agree": 14, "disagree": 0, "too_close_to_tell": 1}}, "r²SCAN+rVV10 against rev-vdW-DF2": {"on_each_member's_sign": {"agree": 6, "disagree": 0}, "on_each_pair's_order": {"agree": 15, "disagree": 0}, "mean_difference": -0.337, "mean_absolute_difference_as_percent_of_the_mean_size": 9.2, "mean_absolute_difference_in_changes_between_members_as_percent_of_their_mean_size": 8.0}, "optB88-vdW against rev-vdW-DF2": {"on_each_member's_sign": {"agree": 6, "disagree": 0}, "on_each_pair's_order": {"agree": 15, "disagree": 0}, "mean_difference": -0.235, "mean_absolute_difference_as_percent_of_the_mean_size": 6.4, "mean_absolute_difference_in_changes_between_members_as_percent_of_their_mean_size": 4.6}, "BEEF-vdW against rev-vdW-DF2": {"on_each_member's_sign": {"agree": 6, "disagree": 0}, "on_each_pair's_order": {"agree": 14, "disagree": 0, "too_close_to_tell": 1}, "mean_difference": 0.337, "mean_absolute_difference_as_percent_of_the_mean_size": 9.2, "mean_absolute_difference_in_changes_between_members_as_percent_of_their_mean_size": 5.9}}}, {"quantity": "the change of work function, in eV", "methods_and_checks": ["Plane-wave PAW DFT in VASP 6.6.1, at 0 K with no vibrations. rev-vdW-DF2 relaxed the structures, and r²SCAN+rVV10, optB88-vdW and BEEF-vdW are single points on those. These calculations missed our marks against measured monolayers, as their changes of work function are off by 69 to 87%, mostly too negative, and their energies are unchecked. A second, harder search of 55 random layers found a packing over 0.1 eV lower for 3 of them, by up to 0.3 eV (16%). It moved their changes of work function, which depend strongly on the packing, by about 0.14 eV (12%) on average, and by up to 1.6 eV."], "members": [{"member": "R–COOH → RCOO* + H*", "rev-vdW-DF2": -1.42, "r²SCAN+rVV10": -1.4, "optB88-vdW": -1.42, "BEEF-vdW": -1.34}, {"member": "R–NH₂ → RNH₂*", "note": "Protons moved as it relaxed. In each cell the molecules have given 1 to the face, where by the equation they give none. The values are of the relaxed structure.", "rev-vdW-DF2": -1.1, "r²SCAN+rVV10": -1.07, "optB88-vdW": -1.1, "BEEF-vdW": -0.99}, {"member": "R–OH → RO* + H*", "rev-vdW-DF2": -0.89, "r²SCAN+rVV10": -0.85, "optB88-vdW": -0.88, "BEEF-vdW": -0.79}, {"member": "R–PO(OH)₂ → RPO₃H* + H*", "note": "Protons moved as it relaxed. In each cell the molecules have given 2 to the face, where by the equation they give 1. The values are of the relaxed structure.", "rev-vdW-DF2": 0.28, "r²SCAN+rVV10": 0.41, "optB88-vdW": 0.3, "BEEF-vdW": 0.48}, {"member": "R–SH → RS* + H*", "rev-vdW-DF2": -0.28, "r²SCAN+rVV10": -0.21, "optB88-vdW": -0.26, "BEEF-vdW": -0.15}, {"member": "R–SO₃H → RSO₃* + H*", "rev-vdW-DF2": -1.23, "r²SCAN+rVV10": -1.19, "optB88-vdW": -1.23, "BEEF-vdW": -1.12}], "agreement": {"margin": 0.3, "all methods": {"on_each_member's_sign": {"agree": 4, "disagree": 0, "too_close_to_tell": 2}, "on_each_pair's_order": {"agree": 12, "disagree": 0, "too_close_to_tell": 3}}, "r²SCAN+rVV10 against rev-vdW-DF2": {"on_each_member's_sign": {"agree": 4, "disagree": 0, "too_close_to_tell": 2}, "on_each_pair's_order": {"agree": 12, "disagree": 0, "too_close_to_tell": 3}, "mean_difference": 0.055, "mean_absolute_difference_as_percent_of_the_mean_size": 6.3, "mean_absolute_difference_in_changes_between_members_as_percent_of_their_mean_size": 5.8}, "optB88-vdW against rev-vdW-DF2": {"on_each_member's_sign": {"agree": 4, "disagree": 0, "too_close_to_tell": 2}, "on_each_pair's_order": {"agree": 12, "disagree": 0, "too_close_to_tell": 3}, "mean_difference": 0.00833, "mean_absolute_difference_as_percent_of_the_mean_size": 1.0, "mean_absolute_difference_in_changes_between_members_as_percent_of_their_mean_size": 1.5}, "BEEF-vdW against rev-vdW-DF2": {"on_each_member's_sign": {"agree": 4, "disagree": 0, "too_close_to_tell": 2}, "on_each_pair's_order": {"agree": 12, "disagree": 0, "too_close_to_tell": 3}, "mean_difference": 0.122, "mean_absolute_difference_as_percent_of_the_mean_size": 14.0, "mean_absolute_difference_in_changes_between_members_as_percent_of_their_mean_size": 6.0}}}]}